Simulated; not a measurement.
{"formula": "In4GeSb2Po", "space_group": "I-42m", "property": "plasma frequency and Fermi velocity", "method": {"name": "r²SCAN+rVV10", "program": "The DFT code and BoltzTraP2 26.3.1", "known_error": "In our tests on 28 metals, its plasma frequencies missed the measured ones by 13% in the median and were mostly too high, most of all in the magnets Fe and FeSn, at 1.7 and 2.6 times the measured."}, "notes": ["The remaining notes are on the crystal's structure and ground state.", "Nearly all the compounds of Po from which the hull is built are copies of like elements' compounds, so a missing competing phase is likelier than usual."], "caution": "Some of these results are doubtful; see the notes after them.", "structure": {"cell": {"a": 6.491, "c": 12.977}, "sites": [["In", "8i", 0.2242, 0.2242, 0.1242], ["Ge", "2a", 0, 0, 0], ["Sb", "4d", 0, 0.5, 0.25], ["Po", "2b", 0, 0, 0.5]], "relaxed_in": "r²SCAN+rVV10", "starting_structure": "a guess, made by putting other elements into another crystal's structure, with its cell estimated from like compounds, by learned potentials and a fit to DFT's volumes"}, "values": {"plasma_frequency_eV": null, "rms_fermi_velocity_1e5_m_per_s": null, "resistivity_times_mean_free_path_1e-16_ohm_m2": null}, "ground_state": {"method": "r²SCAN+rVV10", "program": "dft", "energy_above_hull_meV_per_atom": 12, "magnetic_order": "none"}, "notes_on_the_results": {"notes": ["BoltzTraP2 interpolated the bands from 9866 irreducible k-points. The sums over the Fermi surface are at 300 K, without spin–orbit coupling. The plasma frequency is Drude's, unscreened. All electrons are taken to have one mean free path λ, which isn't calculated. Correlations that make electrons heavier are left out. The figures below failed a check, so they are only a guide, and aren't given as values.", "The plasma frequency is 0.17 eV in the ab plane and 0.14 along c, with a root mean square of 0.16. The root-mean-square velocity is 5.72 × 10⁵ m/s. On their own k-mesh, these sums have 0.001 states per eV and atom at the Fermi level.", "The resistivity times λ is 13000 × 10⁻¹⁶ Ω m² in the ab plane and 17000 along c, with a harmonic mean of 14000. A product of over 999 isn't given as a value, since it is only rough, and the k-mesh's noise can make it far too low.", "With under 0.02 states per eV and atom at the Fermi level the sums are unsure, since the k-meshes may miss or misjudge such small pockets of carriers. The valence and conduction bands overlap by next to nothing, if at all, so the number of carriers depends strongly on the temperature.", "A plasma frequency under 0.2 eV may be mostly the k-mesh's noise.", "The remaining notes are on the crystal's structure and ground state.", "The ground state's bands, in r²SCAN+rVV10, touch or overlap only slightly, and that functional can close a real gap."]}, "run_times": {"this_property": ["r²SCAN+rVV10 single point with band energies (8 atoms, 200 k-points, bands at 30 k-points): 61 s on 4 vCPUs (Intel Xeon).", "r²SCAN+rVV10 single point with band energies, 16 runs (8 atoms, 200 k-points): from 21 s (bands at 320 k-points) to 7.7 min (bands at 1,760 k-points) on 16 vCPUs, summing to 40 min.", "BoltzTraP2, band interpolation and Boltzmann transport, 5 runs (8 atoms, 4 bands): from 2 s (180 irreducible k-points) to 9 s (1,221 irreducible k-points) on 4 vCPUs (AMD EPYC), summing to 20 s.", "BoltzTraP2, band interpolation and Boltzmann transport, 2 runs (8 atoms, 4 bands): 52 s (3,520 irreducible k-points) and 8.2 min (9,866 irreducible k-points) on 32 vCPUs (Intel Xeon).", "Together these used 16 vCPU-hours."]}}